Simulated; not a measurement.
{"series": "Adsorption of SiMe2(NMe2)2 on rutile SnO₂(110)", "what_changes": "how the surface is ended", "about": "These values are gathered from the members' own records, and the series may have further members that aren't given here. A pair of members is compared in the methods that have both. The methods disagree on it if two put it in opposite orders, each by more than any stated margin, and it's otherwise too close to tell if one is within that margin. Signs are counted likewise. A percentage is null where the mean size is within the margin. Agreement between methods doesn't show that they're right.", "quantities": [{"quantity": "adsorption energy, in eV", "methods_and_checks": ["Plane-wave PAW DFT, with one adsorbate in a periodic slab's cell. A learned potential proposed the poses, r²SCAN+rVV10 relaxed the best, and the other functionals took its lowest structure, which they relaxed again on metals and left as it was elsewhere, so another form may be lower in them. Each value is for the lowest structure found in which the adsorbate stays whole, counted from the clean slab and the free adsorbate, and is negative for binding. A member that reacted in every start, or in effect in its lowest structure, is missing. Reactions weren't searched for and no barrier was calculated, so a member with no remark on a lower product may be only metastable too. Members can also differ in their cell, as each one's coverage shows, and unlike surfaces in their slab's thickness and in how fully they're ended."], "members": [{"member": "bare rutile SnO₂(110)", "note": "0.8 per nm²; N bonded to the surface's Sn at 2.43 Å; the search also met a lower product of a reaction, at -2.78 eV in r²SCAN+rVV10; its class is unchecked against measurements", "r²SCAN+rVV10": -2.36, "rev-vdW-DF2": -1.85, "RPBE-D3": -1.59, "HSE06-D3": -2.31, "ωB97M-V": -2.57}, {"member": "fluorinated rutile SnO₂(110), with 4.7 terminal F and 4.7 bridging F per nm²", "note": "0.8 per nm²; no bond to the surface; on a denser k-mesh than usual; this state may have a partly filled band, so its energy may depend more than usual on the coverage; its class is unchecked against measurements; its own record has a doubt", "r²SCAN+rVV10": -1.63, "rev-vdW-DF2": -1.88, "RPBE-D3": -1.81}, {"member": "hydroxylated rutile SnO₂(110), with 4.7 terminal OH and 4.7 bridging OH per nm²", "note": "0.8 per nm²; hydrogen-bonded; its class is unchecked against measurements", "r²SCAN+rVV10": -0.8, "rev-vdW-DF2": -0.72, "RPBE-D3": -0.74, "HSE06-D3": -0.82, "ωB97M-V": -0.78}], "agreement": {"margin": 0.05, "all methods": {"on_each_member's_sign": {"agree": 3, "disagree": 0}, "on_each_pair's_order": {"agree": 2, "disagree": 1}}, "rev-vdW-DF2 against r²SCAN+rVV10": {"on_each_member's_sign": {"agree": 3, "disagree": 0}, "on_each_pair's_order": {"agree": 2, "disagree": 0, "too_close_to_tell": 1}, "mean_difference": 0.113, "mean_absolute_difference_as_percent_of_the_mean_size": 17.5, "mean_absolute_difference_in_changes_between_members_as_percent_of_their_mean_size": 48.7}, "RPBE-D3 against r²SCAN+rVV10": {"on_each_member's_sign": {"agree": 3, "disagree": 0}, "on_each_pair's_order": {"agree": 2, "disagree": 1}, "mean_difference": 0.217, "mean_absolute_difference_as_percent_of_the_mean_size": 21.1, "mean_absolute_difference_in_changes_between_members_as_percent_of_their_mean_size": 60.9}, "HSE06-D3 against r²SCAN+rVV10": {"on_each_member's_sign": {"agree": 2, "disagree": 0}, "on_each_pair's_order": {"agree": 1, "disagree": 0}, "mean_difference": 0.015, "mean_absolute_difference_as_percent_of_the_mean_size": 2.2, "mean_absolute_difference_in_changes_between_members_as_percent_of_their_mean_size": 4.5}, "ωB97M-V against r²SCAN+rVV10": {"on_each_member's_sign": {"agree": 2, "disagree": 0}, "on_each_pair's_order": {"agree": 1, "disagree": 0}, "mean_difference": -0.095, "mean_absolute_difference_as_percent_of_the_mean_size": 7.3, "mean_absolute_difference_in_changes_between_members_as_percent_of_their_mean_size": 14.7}}}]}